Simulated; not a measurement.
{"formula": "GdTc4Ge2", "space_group": "Cmmm", "property": "magnetic ground state among collinear orders", "method": {"name": "r²SCAN", "program": "dft", "known_error": "On compounds whose moments are Gd's in our tests, it told rightly whether a magnet has a net moment or is an antiferromagnet in 74 of 88, and gave a net moment to 14 of the 68 antiferromagnets. Its competing phases and elements may have used any of our builds. Put on one zero, their energies agreed within 0.13 meV per atom in nine of ten, but about one magnetic run in fifty ended in another state."}, "notes": ["The moments are spins alone, and a site's is that within a sphere whose radius is about 0.4 of its atom's shortest bond.", "r²SCAN can choose the wrong magnetic order in a metal."], "caution": "Some of these results are doubtful; see the notes after them.", "structure": {"cell": {"a": 4.129, "b": 14.201, "c": 4.101}, "sites": [["Gd", "2a", 0, 0, 0], ["Tc", "4i", 0, 0.301, 0], ["Tc", "4j", 0, 0.1958, 0.5], ["Ge", "4j", 0, 0.412, 0.5]], "relaxed_in": "r²SCAN", "starting_structure": "a guess, made by putting other elements into another crystal's structure, and relaxing or resizing it with learned potentials"}, "values": {"magnetic_order": "antiferromagnetic", "kind_of_order_is_decided_in_this_method": false, "net_moment_μB_per_formula_unit": 0.0, "site_moments_μB": {"Gd": [7.09, -7.09]}, "list_of_orders": [{"order": "the ground state's order (spins opposed in all of the Gd–Gd pairs at 4.10 Å, none at 4.13 Å and none at 7.39 Å)", "energy_meV_per_magnetic_atom": -4.0}, {"order": "spins opposed in none of the Gd–Gd pairs at 4.10 Å, all at 4.13 Å and half at 7.39 Å", "energy_meV_per_magnetic_atom": -2.2}, {"order": "spins opposed in all of the Gd–Gd pairs at 4.10 Å, none at 4.13 Å and all at 7.39 Å", "energy_meV_per_magnetic_atom": -1.3}, {"order": "parallel spins", "energy_meV_per_magnetic_atom": 0}]}, "ground_state": {"method": "r²SCAN", "program": "dft", "energy_above_hull_meV_per_atom": 0}, "notes_on_the_results": {"notes": ["By their coarse meshes of k-points, the list's energies can be several meV off.", "The magnetic order is undecided, since the lowest states are too close to rank with confidence. One of them has a net moment of 7.0 μB per formula unit, and the values are for another. Spins are opposed in all of the Gd–Gd pairs at 4.10 Å and in none at 4.13 Å. The spins form alternating (001) layers, 4.1 Å apart.", "This is the lowest state found from six collinear starts. The list's distances and energies, per Gd, are from rougher runs with fewer k-points, on the structure relaxed from parallel spins. With the full k-points, and relaxed only where that promised a gain, this state lies 3.8 meV per Gd below parallel spins. Relaxing this order promised next to no gain, so its structure is the one to which the parallel start relaxed. The list leaves out further states, from +0.2 up."]}}